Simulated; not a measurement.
{"formula": "Sn2B2O5", "space_group": "P1", "property": "elastic stiffness", "method": {"name": "r²SCAN, from the stresses under strains of about 1% with the atoms relaxed, at 0 K", "program": "dft", "known_error": "In our tests of r²SCAN on semiconductors and insulators without moments, the bulk modulus was typically 6% from the measured one (167 crystals), and the shear modulus 4%, mostly too high (57)."}, "notes": ["The constants are the independent ones, in Voigt's notation, with x along a and y in the plane of a and b.", "The first three moduli are a polycrystal's, as Hill's means of Reuss's and Voigt's bounds, and they give the sound speeds and the Debye temperature. The hydrostatic bulk modulus is a single crystal's, in the limit of zero pressure. The minimum conductivity is Cahill's estimate of what vibrations alone would carry in the same solid fully disordered, at high temperature, and isn't the crystal's.", "An elastically stable crystal can still have unstable vibrations.", "The values leave out spin–orbit coupling.", "The remaining notes are on the crystal's structure and ground state.", "The gap in r²SCAN is typically 20 to 30% too narrow, by our tests."], "caution": "Some of these results are doubtful; see the notes after them.", "values": {"bulk_modulus_GPa": 51.0, "shear_modulus_GPa": 32.5, "young_modulus_GPa": 80.3, "poisson_ratio": 0.24, "elastically_stable": true, "elastic_constants_GPa": {"C11": 95.4, "C12": 34.0, "C13": 25.5, "C22": 104, "C23": 27.5, "C33": 117, "C44": 49.5, "C55": 42.4, "C66": 21.1, "C14": -0.1, "C15": 0.0, "C16": -4.4, "C24": -1.7, "C25": 2.3, "C26": -13.5, "C34": 7.7, "C35": 18.3, "C36": -6.6, "C45": -8.7, "C46": 14.2, "C56": 2.6}, "density_g_per_cm3": 4.81, "hydrostatic_bulk_modulus_GPa": 47.5, "bulk_modulus_bounds_GPa": [47.5, 54.6], "shear_modulus_bounds_GPa": [27.0, 37.9], "universal_anisotropy_index": 2.2, "bulk_over_shear_modulus": 1.57, "young_moduli_along_x_y_z_GPa": [81.4, 82.6, 92.0], "linear_compressibilities_along_x_y_z_per_TPa": [6.54, 7.16, 7.35], "longitudinal_sound_speed_km_per_s": 4.43, "transverse_sound_speed_km_per_s": 2.6, "mean_sound_speed_km_per_s": 2.88, "debye_temperature_K": 365, "minimum_lattice_thermal_conductivity_W_per_m_K": 0.97}, "structure": {"cell": {"a": 6.851, "b": 7.158, "c": 7.808, "alpha": 76.76, "beta": 77.17, "gamma": 72.99}, "sites": [["Sn", "1a", 0, 0, 0], ["Sn", "1a", 0.003, 0.0504, 0.5154], ["Sn", "1a", 0.1807, 0.5266, 0.3263], ["Sn", "1a", 0.5665, 0.9472, 0.8605], ["Sn", "1a", 0.6698, 0.468, 0.648], ["Sn", "1a", 0.7456, 0.4684, 0.179], ["B", "1a", 0.0379, 0.6313, 0.7962], ["B", "1a", 0.1864, 0.2974, 0.6969], ["B", "1a", 0.1968, 0.3375, 1.0013], ["B", "1a", 0.4974, 0.8446, 0.3984], ["B", "1a", 0.5226, 0.1455, 0.1619], ["B", "1a", 0.533, 0.1466, 0.4837], ["O", "1a", 0.0143, 0.259, 0.0804], ["O", "1a", 0.0453, 0.1679, 0.7296], ["O", "1a", 0.0676, 0.5101, 0.6732], ["O", "1a", 0.1181, 0.5547, 0.9507], ["O", "1a", 0.3061, 0.2517, 0.8409], ["O", "1a", 0.3227, 0.2792, 0.521], ["O", "1a", 0.3335, 0.3052, 0.1322], ["O", "1a", 0.4745, 0.9525, 0.2322], ["O", "1a", 0.5006, 0.6479, 0.4407], ["O", "1a", 0.5268, 0.9387, 0.5238], ["O", "1a", 0.6173, 0.2021, 0.2935], ["O", "1a", 0.6654, 0.1646, 0.6024], ["O", "1a", 0.6719, 0.1241, 0.9962], ["O", "1a", 0.903, 0.4072, 0.4052], ["O", "1a", 0.9259, 0.8256, 0.7657]], "relaxed_in": "r²SCAN", "starting_structure": "a guess, made by putting other elements into another crystal's structure, and relaxing or resizing it with learned potentials"}, "ground_state": {"method": "r²SCAN", "program": "dft", "energy_above_hull_meV_per_atom": 31, "magnetic_order": "none"}, "notes_on_the_results": {"notes": ["The crystal is so anisotropic that its polycrystal's shear modulus, and what follows from that, is only a rough guide."]}, "run_times": {"this_property": ["r²SCAN relaxation in a fixed cell for the elastic constants, 13 runs (27 atoms, 60 k-points): from 32 s (5 steps) to 1.8 min (8 steps) on 16 vCPUs (AMD EPYC), summing to 12 min."]}}